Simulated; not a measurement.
{"formula": "Ti6GeBi2", "space_group": "P-62m", "property": "plasma frequency and Fermi velocity", "method": {"name": "r²SCAN", "program": "The DFT code and BoltzTraP2 26.3.1", "known_error": "In our tests on 28 metals, its plasma frequencies missed the measured ones by 13% in the median and were mostly too high, most of all in the magnets Fe and FeSn, at 1.7 and 2.6 times the measured."}, "notes": ["BoltzTraP2 interpolated the bands from 108 irreducible k-points. The sums over the Fermi surface are at 300 K, without spin–orbit coupling. The plasma frequency is Drude's, unscreened. All electrons are taken to have one mean free path λ, which isn't calculated. Correlations that make electrons heavier are left out."], "structure": {"cell": {"a": 7.191, "c": 3.779}, "sites": [["Ti", "3f", 0.3804, 0, 0], ["Ti", "3g", 0.7655, 0, 0.5], ["Ge", "1a", 0, 0, 0], ["Bi", "2d", "1/3", "2/3", 0.5]], "relaxed_in": "r²SCAN", "starting_structure": "a guess, made by putting other elements into another crystal's structure, and relaxing or resizing it with learned potentials"}, "values": {"plasma_frequency_eV": 1.47, "rms_fermi_velocity_1e5_m_per_s": 1.68, "resistivity_times_mean_free_path_1e-16_ohm_m2": 42.7, "lowest_plasma_frequency_eV": 1.44, "highest_plasma_frequency_eV": 1.52, "resistivity_times_mean_free_path_along_best_axis_1e-16_ohm_m2": 36.2, "resistivity_times_mean_free_path_along_worst_axis_1e-16_ohm_m2": 46.8}, "ground_state": {"method": "r²SCAN", "program": "dft", "energy_above_hull_meV_per_atom": 12, "magnetic_order": "none"}, "notes_on_the_results": {"notes": ["The plasma frequency is 1.44 eV in the ab plane and 1.52 along c, with a root mean square of 1.47. On their own k-mesh, these sums have 0.55 states per eV and atom at the Fermi level.", "The resistivity times λ is 46.8 × 10⁻¹⁶ Ω m² in the ab plane and 36.2 along c, with a harmonic mean of 42.7."]}, "run_times": {"this_property": ["r²SCAN single point with band energies, 2 runs (9 atoms, 396 k-points): 30 s (bands at 56 k-points) and 38 s (bands at 108 k-points) on 4 vCPUs (AMD EPYC).", "r²SCAN single point with band energies (9 atoms, 396 k-points, bands at 320 k-points): 19 s on 16 vCPUs (AMD EPYC).", "BoltzTraP2, band interpolation and Boltzmann transport, 2 runs (9 atoms, 7 bands): 4 s (56 irreducible k-points) and 5 s (108 irreducible k-points) on 4 vCPUs (AMD EPYC).", "Together these used 10 vCPU-minutes."]}}